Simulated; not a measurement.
{"formula": "CeRh2Sn", "space_group": "Amm2", "property": "orbital make-up of the electronic states", "method": {"name": "r²SCAN, with Löwdin's projections of the states", "program": "our DFT code", "known_error": "In our tests on 61 crystals, our DFT code and VASP agreed within 0.05 eV on a centre and 1 point on a share nine times in ten, but another choice of orbitals often changes a share by 10 to 60% of itself, and typically moves a centre by 0.1 eV, or by 0.3 for an early metal's d and 0.7 for a metal's p."}, "notes": ["Our DFT code projects the states on free atoms' orbitals, made orthogonal by Löwdin's method, and our own script averages over energy, so counts and shares are approximate.", "A shell's centre is the mean energy of the middle 80% of its filled states, over all its element's atoms, and its marks are the means around their 10% and 90% points. Its count includes its share of the bonds, so a formally empty shell has one too.", "Energies are from the Fermi level, and states are counted down to −12 eV, or −17 for Ce 5d, Sn 5s and Sn 5p. A shell may have gaps between its marks, so its centre is a mean and needn't be a level. Weight in a distant band can pull a mark far out, and the centre too.", "Densities of states are of both spins, and are converged to about 5%, except beside narrow peaks and in dips. Those at the Fermi level are averaged over about 0.1 eV, so beside a steep edge they take in its tail.", "The rest of the states lies in shells that aren't named, such as most elements' outer s, or in no orbital, as between the atoms. Most metals' empty p shells aren't projected on, so their neighbours' counts and shares take in part of that weight.", "The d shell of Ce is wide enough to take in part of the neighbours' states, so its weight in the filled states and at the Fermi level can be too high.", "These states are calculated without spin–orbit coupling, which would split Ce 4f and Sn 5p.", "The remaining notes are on the crystal's structure and ground state.", "r²SCAN leaves the 4f electron of trivalent Ce at the Fermi level, which can make an insulator a metal. A partly filled 4f shell has several states in r²SCAN, and a calculation can end in one that is up to 0.1 eV per atom above the lowest."], "values": {"filled_shells": {"Ce 5d": {"electrons_per_atom": 2.3, "centre_eV": -3.39, "lower_mark_eV": -6.1, "upper_mark_eV": -1.3}, "Ce 4f": {"electrons_per_atom": 1.1, "centre_eV": -1.61, "lower_mark_eV": -3.5, "upper_mark_eV": -0.3}, "Rh 4d": {"electrons_per_atom": 8.3, "centre_eV": -2.96, "lower_mark_eV": -4.5, "upper_mark_eV": -1.6}, "Sn 5s": {"electrons_per_atom": 1.3, "centre_eV": -8.4, "lower_mark_eV": -9.3, "upper_mark_eV": -4.6}, "Sn 5p": {"electrons_per_atom": 2.6, "centre_eV": -3.5, "lower_mark_eV": -5.2, "upper_mark_eV": -0.9}}, "states_at_the_fermi_level_per_eV_per_atom": 0.36, "mean_states_per_eV_per_atom_in_ranges_from_the_fermi_level": {"−1.5 to 0 eV": 0.48, "−0.3 to 0 eV": 0.21, "0 to 0.3 eV": 1.87, "0 to 1.5 eV": 2.71}, "shares_at_the_fermi_level_percent": {"Ce 4f": 56, "Rh 4d": 14, "Ce 5d": 12, "Sn 5p": 9, "Sn 5s": 3, "the rest": 7}, "states_at_the_fermi_level_per_eV_per_atom_of_its_element": {"Ce 5d": 0.17, "Ce 4f": 0.81, "Rh 4d": 0.098, "Sn 5s": 0.037, "Sn 5p": 0.13}}, "structure": {"cell": {"a": 4.208, "b": 3.72, "c": 9.866}, "sites": [["Ce", "2a", 0, 0, 0], ["Rh", "2a", 0, 0, 0.2567], ["Rh", "2b", 0.5, 0, 0.4379], ["Sn", "2b", 0.5, 0, 0.7135]], "relaxed_in": "r²SCAN", "starting_structure": "a guess, made by putting other elements into another crystal's structure, and relaxing or resizing it with learned potentials"}, "ground_state": {"method": "r²SCAN", "program": "our DFT code", "energy_above_hull_meV_per_atom": 0, "magnetic_order": "none"}, "notes_on_the_results": {"notes": ["Within 1.5 eV of the Fermi level the density of states, per eV and atom and averaged over about 0.1 eV, is highest (7.04) at +0.55 eV. It stays above half of that from +0.28 to +0.78 eV. Within 1.5 eV of the Fermi level it is lowest (0.20) at −0.20 eV."]}, "run_times": {"this_property": ["Our DFT code, r²SCAN single point with density of states (4 atoms, 900 k-points, 5,776-point k-mesh for the density of states): 2.1 min on 16 vCPUs (Intel Xeon)."]}}